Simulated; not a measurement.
{"reaction": "Mo(MeCp)(CO)(NO) + Si(OH)(OSiH3)3 → MoH(OSi(OSiH3)3)(MeCp)(CO)(NO)", "site": "Si(OH)(OSiH3)3 stands for a lone silanol. The surface is silica.", "fragment": "Mo(MeCp)(CO)(NO) is a fragment of the precursor Mo(MeCp)(CO)2(NO), and the cost of making it is left out.", "what": "Oxidative addition. It breaks H–O, and makes Mo–H and Mo–O.", "abbreviations": {"MeCp": "methylcyclopentadienyl, C6H7"}, "about": "In area-selective deposition, unwanted growth often starts at a few sites or flaws of the surface that should stay bare. This is one first reaction at such a site, of a precursor, a fragment of one, an inhibitor, a co-reactant or a by-product. The second reactant is a small molecule that stands for one site of a surface, and its other groups only cap the bonds that would go on into the solid. It's free in the gas, so it lacks the solid's stiffness, crowding and neighbouring sites, and a cap that bends round and binds can set a value or a trend. Each molecule is taken as a monomer, though some dimerise, as many of Al's do. The entropies and rates are those of two free molecules, so they don't give a chance of sticking to a surface. The reaction was listed by rule, so the same pair may react faster in another way, and its molecules may never have been made. A complex may be held by a cap, and needn't be the lowest. Formulas show which atoms were joined at the start, and no multiple bonds.", "method": {"program": "PySCF 2.15.1, in Gaussian basis sets with density fitting. Elements beyond Kr have scalar-relativistic core potentials, and lighter ones no relativity.", "search": "The learned potential OrbMol-v2 searched each molecule's shapes, conformers and spins. It sought the path from random guesses with the bonds half made, and by drawing the free molecules together, and followed each saddle down on both sides. Isomers of one complex are taken to interconvert freely.", "structures": "The lowest few forms of each molecule and the lowest path's saddles were relaxed in ωB97X-D3(BJ), in def2-TZVP with def2-SVP on C and H. So were that path's intermediates, and the reactants' complex and the deepest one where the potential binds them by over 34 kJ/mol, in one whole spin. That functional also gave the harmonic vibrations (by finite differences), the dipoles, the Mayer bond orders and the Hirshfeld charges, whose free atoms are spherical, spin-restricted Hartree–Fock ones.", "energies": "Single points on those structures in def2-TZVPD, with no counterpoise correction. ωB97M-V is the main method, and each molecule has the spin that is lowest in it. Open shells are unrestricted, and so is a singlet saddle, pair's complex or molecule with a partly filled d shell, where ωB97X-D3(BJ) finds that lower. Those states were tested for stability only in that functional, from which the others start. The d⁰ molecules of Cr, Ru and Os were tested too, unless a doubt says otherwise, but are taken as open shells only where all four functionals prefer that by 8 kJ/mol or more, since exact exchange favours it. Other singlet molecules are restricted and untested. r²SCAN has no exact exchange, and usually puts barriers too low. Spin–orbit coupling is left out, but for the levels of free O, OH and halogen atoms, which are from separate first-order PBE0 runs in our DFT code.", "thermal_terms": "Ideal gases at 1 bar, of rigid rotors with unscaled harmonic vibrations, each in one conformer. The entropy of modes under about 100 cm⁻¹ is damped by Grimme's formula. All the methods share these terms.", "rates": "Transition-state theory from the free reactants over each saddle, with Eckart's tunnelling. That is in series with their meeting, as hard spheres 5 Å across, and with the products' parting, by detailed balance with such a meeting (or for a single product, with its falling apart at kT/h). They're forward rates, in the limit of high pressure, with any complex in a steady state. An error of 10 kJ/mol changes one eightfold at 300 °C. The shared entropies' error can be tenfold too, and isn't in the spread."}, "known_errors": ["Against measurements on small molecules, ωB97M-V missed three of our five marks. Its reaction enthalpies are off by 7 kJ/mol on average (8%) in 27 cases with no transition metal, which passed, and by 20 (24%) in 14 with one, which missed. Its 16 rates of abstraction are off threefold on average, which passed. Its 12 other rates are off twentyfold, and their changes between like cases by 106%, which missed. The worst are its only two of transition metals: Ti(NMe2)4 with NH3 is ten million times too slow, for no known reason, and Fe(CO)4 with H2, which changes spin, 20,000 times too fast. Its 20 activation energies are off by 7 kJ/mol (42%), which missed. In that order CCSD(T), which lacks that Ti case, is off by 6%, 16%, elevenfold, eightfold and 21%. Four more cases have no calculated rate. Nearly all the rates are of silanes and germanes, and none is of Mo, W, Ru, Rh or Ir, nor of an exchange between centres, a silylation, an addition to an oxo or a transfer of O.", "In 47 random cases with a rate, most of them small, a separate search from other random starts gave one over ten times higher in 1 (2%), by 300,000 times, and over ten times lower in 2.", "DFT refines only the potential's lowest saddle for a stage, unless that fails. ", "No site's model was checked against a measurement on a surface. So a small difference between two sites may be chance."], "molecules": {"Mo(MeCp)(CO)(NO)": {"spin": "singlet", "other_spins_over_it_kJ_mol": {"triplet": {"ωB97M-V": 20.3, "PW6B95-D3(BJ)": 29.6, "PBE0-D3(BJ)": 20.4, "r²SCAN-D4": 22.7}}, "charges_e": ["Mo +0.43"], "dipole_D": 4.03, "symmetry_number": 1}, "Si(OH)(OSiH3)3": {"spin": "singlet", "reacting_bonds": ["H–O 0.96 Å, order 0.93"], "dipole_D": 0.85, "symmetry_number": 1}, "MoH(OSi(OSiH3)3)(MeCp)(CO)(NO)": {"search": "This form is from a further search, which started from a like molecule's form. It's 9 kJ/mol under the first search's in ωB97M-V, from which the path was sought.", "spin": "singlet", "reacting_bonds": ["Mo–H 1.69 Å, order 0.77", "Mo–O 2.04 Å, order 0.69"], "charges_e": ["Mo +0.51"], "dipole_D": 5.46, "symmetry_number": 1}}, "the_parted_bond_in_the_product": "H–O 3.51 Å, order 0.00", "reaction_enthalpy_at_298_K_kJ_mol": {"ωB97M-V": -134.8, "PW6B95-D3(BJ)": -131.7, "PBE0-D3(BJ)": -126.9, "r²SCAN-D4": -140.6, "range": "13.7 kJ/mol, 10% of their mean size", "signs": "agree"}, "of_which_zero_point_kJ_mol": 0.8, "reaction_entropy_at_298_K_J_mol_K": -231.1, "ωB97M-V_reaction_free_energy_at_1_bar_kJ_mol": {"100 °C": -48.1, "200 °C": -24.5, "300 °C": -0.9, "400 °C": 22.6}, "paths": [{"whole_spin": "singlet", "tries": 360, "path": "The lowest found. A lower one may exist.", "stages": [{"saddle_between": "the reactants' complex and the product, by descents on the potential, whose saddle is like this one", "imaginary_mode_cm-1": "1346i", "enthalpy_over_the_free_reactants_at_298_K_kJ_mol": {"ωB97M-V": -31.5, "PW6B95-D3(BJ)": -38.5, "PBE0-D3(BJ)": -44.4, "r²SCAN-D4": -56.0, "range": "24.5 kJ/mol, 58% of their mean size", "signs": "agree"}, "of_which_zero_point_kJ_mol": -4.9, "entropy_at_298_K_J_mol_K": -229.1, "parting": ["H–O 1.37 Å, order 0.27"], "forming": ["Mo–H 1.75 Å, order 0.46", "Mo–O 2.15 Å, order 0.42"], "other_bonds_between_the_two": ["C–H 1.75 Å, order 0.20"], "charge_on_the_first_reactants_atoms_e": 0.22, "structure_Å": "Mo 0.00 0.00 0.00; C 1.19 0.77 -3.14; H 0.45 0.09 -3.60; H 1.42 1.57 -3.86; H 2.11 0.20 -2.96; C 0.65 1.36 -1.87; C 1.42 1.73 -0.73; H 2.51 1.68 -0.65; C 0.53 2.25 0.26; H 0.81 2.63 1.24; C -0.79 2.17 -0.26; H -1.70 2.49 0.25; C -0.71 1.61 -1.58; H -1.55 1.43 -2.25; C -1.76 -0.62 0.54; O -2.83 -0.93 0.86; N 0.70 -0.56 1.53; O 1.18 -0.81 2.57; O 0.43 -1.65 -1.30; H -0.73 -1.47 -0.59; Si 1.27 -2.95 -0.80; O 1.62 -3.83 -2.12; Si 1.47 -3.53 -3.73; H 2.29 -2.36 -4.11; H 0.06 -3.27 -4.09; H 1.96 -4.73 -4.46; O 0.38 -3.84 0.22; Si 0.18 -4.13 1.82; H -0.78 -3.15 2.38; H 1.48 -4.03 2.54; H -0.37 -5.50 1.97; O 2.64 -2.53 -0.04; Si 3.81 -1.39 -0.13; H 3.75 -0.70 -1.45; H 3.64 -0.39 0.94; H 5.13 -2.05 0.01"}], "lowest_complexes_found": [{"what": "the reactants' complex", "enthalpy_over_the_free_reactants_at_298_K_kJ_mol": {"ωB97M-V": -170.7, "PW6B95-D3(BJ)": -167.9, "PBE0-D3(BJ)": -176.8, "r²SCAN-D4": -170.4, "range": "8.9 kJ/mol, 5% of their mean size", "signs": "agree"}, "entropy_at_298_K_J_mol_K": -229.5, "parting": ["H–O 0.96 Å, order 0.92"], "forming": ["Mo–H 3.82 Å, order 0.00", "Mo–O 3.92 Å, order 0.00"], "other_bonds_between_the_two": ["Mo–Si 2.47 Å, order 0.75", "Mo–H 1.72 Å, order 0.62"], "charge_on_the_first_reactants_atoms_e": 0.22}]}], "rates": {"°C": [100, 200, 300, 400], "log10_rate_constant_cm3_per_molecule_and_s": {"ωB97M-V": [-14.1, -14.9, -15.4, -15.7], "PW6B95-D3(BJ)": [-13.1, -14.1, -14.7, -15.1], "PBE0-D3(BJ)": [-12.2, -13.4, -14.2, -14.7], "r²SCAN-D4": [-10.7, -12.2, -13.1, -13.8], "range": [3.4, 2.7, 2.3, 1.9]}, "ωB97M-V_log10_chance_per_collision": [-4.4, -5.3, -5.8, -6.2], "ωB97M-V_limited_at_300_°C_by": "a saddle", "ωB97M-V_tunnelling_factor_at_the_highest_saddle": [1.0, 1.0, 1.0, 1.0]}, "doubts": ["Some of these results are doubtful; see the notes after them."], "notes_on_the_results": {"doubts": ["Its highest saddle lies below the free reactants in electronic energy, where transition-state theory overstates the rate. No barrier was sought on the way into the complex before it.", "The product's values are for its lowest isomer, whose new ligands are 140° apart. The path may end in a higher isomer that has them side by side, and no way between the two was sought."]}, "run_times": ["search over shapes, conformers and spins, with the learned potential OrbMol-v2, 2 runs (18 atoms): 70 to 96 s each on 4 vCPUs (AMD EPYC, Intel Xeon).", "ωB97X-D3(BJ) relaxations and vibrations, and single points in four functionals, in PySCF, 2 runs (18 atoms): 841 to 7,595 s each on 16 vCPUs (AMD EPYC).", "search over shapes, conformers and spins, with the learned potential OrbMol-v2 (36 atoms): 338 s on 16 vCPUs (Intel Xeon).", "ωB97X-D3(BJ) relaxations and vibrations, and single points in four functionals, in PySCF, 2 runs (36 atoms): 18,643 to 38,599 s each on 32 vCPUs (AMD EPYC, Intel Xeon).", "search for a reaction's path, with the learned potential OrbMol-v2, 3 runs (36 atoms): 2,472 to 3,748 s each on 16 vCPUs (AMD EPYC).", "ωB97X-D3(BJ) saddle search and vibrations, and single points in four functionals, in PySCF (36 atoms): 9,646 s on 32 vCPUs (AMD EPYC).", "ωB97X-D3(BJ) relaxation of a complex, its vibrations, and single points in four functionals, in PySCF (36 atoms): 13,313 s on 32 vCPUs (AMD EPYC)."]}